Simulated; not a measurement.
{"material": "R-3m As(0001) on Cmcm La₃TaO₇(110)", "family": "metals on semiconductors and insulators", "design": {"substrate": "La3TaO7", "film": "As", "fit": 1}, "method": "One abrupt interface between two stoichiometric slabs in vacuum, at 0 K, with the film strained to the substrate. Indices are on the axes of each space group's standard setting. Each crystal was relaxed beforehand in r²SCAN+rVV10 in VASP. The learned potential PET-MAD ranked its faces and endings, and with D3 chose the arrangement, and but for magnetic metals and some other magnets set the film's thinning and inner displacements and each slab's far face, which DFT holds as they are. r²SCAN+rVV10 in our DFT code (PAW, 480 eV, dipole correction) relaxed up to 6 Å on each side of the interface, and the same atoms of each slab alone, for up to three pairs of endings. The values are those of the pair with the highest work of separation less the cost of its two cuts, which is the potential's less what the bare slabs gain in DFT. Band edges are those of the unstrained bulk crystals in HSE06, plus any spin–orbit shift from r²SCAN in VASP, lined up by the atoms' potentials in each slab's middle, and followed to the interface along any field there.", "check_against_measurements": {"summary": "The barriers were compared with published measurements on 249 pairs, whatever face was measured and with a pair's two barriers related by its measured gap, and were 0.45 eV off for electrons and 0.53 for holes (root mean square), with the largest misses on wide gaps. Their differences between two substrates under one metal beat predicting none, though for electrons only narrowly without the gaps of over 5 eV, but those between two metals on one substrate didn't: they were 0.44 eV off against 0.38, though 70% of those measured at 0.2 eV or more had the right sign. The works were compared with those of 62 pairs, mostly from liquid drops on ceramics or glass and then raised by 28% (the median by which the solid metals' calculated surface energies exceed their liquids' measured surface tensions), and were 0.76 J/m² too high on average, most of all on nitrides, SiC and diamond, and their differences were worse than predicting none (1.04 against 0.54 J/m²). The dipole is unchecked. Where two metals' barriers were calculated to differ by 0.65 eV or more, the measured difference was typically a third of that, so a ranking of metals is the calculation's, and may not hold in real contacts. The 25 electron barriers that were calculated at 0.6 eV or less, with 1.5 eV or more for holes, were 0.5 eV too low on average. About a fifth of the library was added after this comparison: most of its magnets, ordered alloys and semimetals, every crystal of over 24 atoms, and those with Pr, Nd or a noble gas. Eleven electron barriers with those metals, seven of them Cr's, were then 0.77 eV off, or 0.43 without Cr on BN, which was 2.2 eV too low. Three more were stopped unfinished.", "properties": {"electron barrier": {"bar": "missed, with an error in a change of substrate of 0.63 eV, against a bar of 0.40 and 1.31 for predicting no change", "least_change_taken_as_resolved": "0.65 eV"}, "hole barrier": {"bar": "missed, with an error in a change of substrate of 0.80 eV, against a bar of 0.40 and 1.71 for predicting no change", "least_change_taken_as_resolved": "0.8 eV"}}, "failed": {"a barrier's change between two metals on one substrate": "an error of 0.44 eV, against a bar of 0.40 and 0.38 for predicting no change", "work of separation": "an error in a change of 1.04 J/m², against a bar of 0.45 and 0.54 for predicting no change"}}, "known_limit": "Against measurements of liquid metals on crystals with a gap, this method's works of separation did worse than predicting no change. They are those of ideal, clean faces, and can be many times the measured ones, above all on diamond, SiC and nitrides.", "warnings": ["Nothing tests how far the two crystals would react in time, or whether this interface could be grown. Other faces, endings or oxygen contents can give very different values."], "caution": "Some of these results are doubtful; see the notes after them.", "substrate": {"formula": "La3TaO7", "space_group": "Cmcm", "lattice_lengths_A": [11.17, 7.529, 7.749], "face": "(110)", "cells_in_the_ending": 1, "outer_planes_before_relaxing": "O, La at 0.7 Å, La at 1.1 Å, O₃ at 1.8 Å (the cut goes through a plane of La₂, and leaves it partly filled, with La)", "on_the_relaxed_bare_face": "each element's outermost atom lies at a depth of 0.0 Å for O, 1.0 Å for La and 3.9 Å for Ta", "hse06_gap_eV": 4.93, "r2scan_rvv10_gap_without_spin_orbit_coupling_eV": 3.94, "spin_orbit_coupling_included": true, "bare_ionisation_energy_eV": 5.67, "bare_electron_affinity_eV": 0.74}, "film": {"formula": "As", "space_group": "R-3m", "lattice_lengths_A": [3.765, 3.765, 10.711], "face": "(0001)", "cells_in_the_ending": 1, "outer_planes_before_relaxing": "As, As at 1.3 Å", "note": "The lattice lengths are the unstrained crystal's, and the bare levels the strained film's.", "bare_work_function_eV": 4.69}, "fit": "4 cells of As(0001) on 1 of La₃TaO₇(110), with [10-10] along [1-10], in 52.2 Å² and 98 atoms; the film is strained by +3.3% and +2.9% in the plane and −6.1% along its normal", "values": {"electron_barrier_eV": 1.96, "hole_barrier_eV": 2.97, "work_of_separation_J_per_m2": 0.54, "shortest_distance_across_A": 1.85, "interface_dipole_eV": 1.98}, "standard_errors": {}, "definitions": {"electron_barrier_eV": "The substrate's conduction edge less the Fermi level.", "hole_barrier_eV": "The Fermi level less the substrate's valence edge.", "work_of_separation_J_per_m2": "The energy to part the interface into two relaxed slabs, with the film still strained.", "shortest_distance_across_A": "The shortest distance between an atom of the substrate and one of the film.", "interface_dipole_eV": "How far joining raises the film's levels against the substrate's, from where a common vacuum level puts them."}, "search": ["the learned potential PET-MAD, with D3's dispersion, relaxed 48 placings of 3 pairs of endings, and has a work of separation of 0.61 J/m² for this one", "La₃TaO₇ ends, before relaxing and in one cell of its face, in O, La at 0.7 Å, La at 1.1 Å, O₃ at 1.8 Å (the cut goes through a plane of La₂, and leaves it partly filled, with La)", "As ends, before relaxing and in one cell of its face, in As, As at 1.3 Å"], "other_endings": ["in the same DFT with La₃TaO₇ ending in O, La at 0.5 Å, La at 1.0 Å, O at 1.6 Å (the cut goes through a plane of O₃, and leaves it partly filled, with O), which ranks 0.08 J/m² behind: electron barrier 2.30 eV, hole barrier 2.63 eV, dipole +1.99 eV and work of separation 0.60 J/m², with a bare ionisation energy of 5.32 eV for La₃TaO₇ and As–O nearest across (its joined cell's furthest atom, of As, moved 0.69 Å)", "in the same DFT with La₃TaO₇ ending in La, LaO at 0.6 Å, O₃ at 1.1 Å, LaO₃ at 2.8 Å (the cut goes through a plane of La₂, and leaves it partly filled, with La), which ranks 0.19 J/m² behind: electron barrier 3.87 eV, hole barrier 1.06 eV, dipole +1.04 eV and work of separation 0.45 J/m², with a bare ionisation energy of 4.70 eV for La₃TaO₇ and As–O nearest across (its joined cell's furthest atom, of La, moved 0.48 Å)"], "bonding": "shortest distance across 1.85 Å (As–O, the film's atom first); contacts within 1.17 times their covalent radii and 0.7 Å of both atoms' shortest: As–O 1.9 per nm² at 1.85 Å, As–La 5.7 per nm² at 3.31–3.46 Å", "structure": {"cell_A": [[6.735, 0.0, 0.0], [0.0, 7.749, 0.0], [0.0, 0.0, 48.0]], "symbols": "O La La O O O O O O La Ta Ta La O O O O O O O La La La La O O O O O O O La Ta Ta La O O O O O O O La La La La O O O O O O O La Ta Ta La O O O O O O La La O As As As As As As As As As As As As As As As As As As As As As As As As As As As As As As As As", "substrate_atoms": 66, "positions_from_the_learned_potential_A": [[2.3, 1.43, 7.45], [1.18, 0.0, 8.46], [4.01, 2.03, 8.71], [6.22, 1.35, 9.09], [3.65, 4.16, 9.6], [3.35, 7.59, 9.49], [2.6, 1.98, 10.92], [1.02, 4.25, 11.12], [1.03, 7.42, 10.95], [5.81, 5.77, 11.14], [2.97, 0.01, 11.4], [2.92, 3.9, 11.35], [6.65, 1.97, 11.41], [4.93, 3.63, 11.86], [4.89, 0.26, 11.8], [3.24, 5.85, 11.79], [2.67, 3.63, 13.32], [2.58, 0.29, 13.3], [6.13, 5.84, 13.35], [6.36, 1.94, 13.76], [1.69, 5.81, 13.96], [5.05, 0.0, 14.41], [5.05, 3.87, 14.41], [1.68, 1.94, 14.87], [3.74, 5.81, 15.07], [3.96, 1.94, 15.38], [0.8, 4.14, 15.6], [0.8, 7.48, 15.6], [0.15, 1.94, 17.13], [5.22, 4.14, 17.15], [5.22, 7.48, 17.15], [3.37, 5.81, 17.37], [0.42, 0.0, 17.54], [0.42, 3.87, 17.54], [4.22, 1.94, 17.7], [2.36, 3.61, 17.92], [2.36, 0.27, 17.92], [0.7, 5.81, 17.94], [0.05, 3.61, 19.47], [0.05, 0.27, 19.47], [3.62, 5.81, 19.69], [3.84, 1.94, 20.01], [5.9, 5.81, 20.2], [2.53, 0.0, 20.66], [2.53, 3.87, 20.66], [5.89, 1.94, 21.11], [1.17, 5.75, 21.36], [1.45, 1.97, 21.72], [5.01, 4.17, 21.81], [4.93, 7.52, 21.75], [4.34, 1.97, 23.34], [2.7, 4.1, 23.31], [2.64, 7.49, 23.11], [0.94, 5.83, 23.67], [4.65, 7.73, 23.71], [4.6, 3.89, 23.7], [1.8, 1.83, 23.94], [6.55, 3.51, 24.16], [6.54, 0.36, 24.0], [5.0, 5.85, 24.11], [4.32, 3.84, 25.66], [3.74, 0.23, 25.4], [1.41, 5.17, 25.91], [3.48, 5.98, 26.54], [6.47, 3.81, 26.54], [5.57, 5.72, 27.57], [5.99, 0.08, 40.55], [0.38, 5.89, 39.3], [1.5, 3.95, 37.14], [5.99, 0.07, 35.9], [0.38, 5.89, 33.78], [1.48, 3.96, 32.57], [5.91, 0.08, 30.36], [0.09, 5.93, 28.93], [5.99, 3.95, 40.55], [0.38, 2.02, 39.3], [1.5, 0.07, 37.14], [5.99, 3.95, 35.9], [0.38, 2.01, 33.78], [1.5, 0.05, 32.57], [5.94, 4.0, 30.4], [0.35, 2.03, 29.2], [2.62, 2.01, 40.55], [3.75, 0.08, 39.3], [4.87, 5.88, 37.14], [2.62, 2.01, 35.9], [3.75, 0.07, 33.78], [4.77, 5.88, 32.47], [2.57, 2.02, 30.49], [3.66, 0.08, 29.27], [2.62, 5.89, 40.55], [3.75, 3.95, 39.3], [4.87, 2.01, 37.14], [2.62, 5.88, 35.9], [3.75, 3.95, 33.78], [4.85, 2.01, 32.55], [2.69, 5.9, 30.56], [3.67, 3.96, 29.28]], "relaxed_positions_A": [[2.3, 1.43, 7.45], [1.18, 0.0, 8.46], [4.01, 2.03, 8.71], [6.22, 1.35, 9.09], [3.65, 4.16, 9.6], [3.35, 7.59, 9.49], [2.6, 1.98, 10.92], [1.02, 4.25, 11.12], [1.03, 7.42, 10.95], [5.81, 5.77, 11.14], [2.97, 0.01, 11.4], [2.92, 3.9, 11.35], [6.65, 1.97, 11.41], [4.93, 3.63, 11.86], [4.89, 0.26, 11.8], [3.24, 5.85, 11.79], [2.67, 3.63, 13.32], [2.58, 0.29, 13.3], [6.13, 5.84, 13.35], [6.36, 1.94, 13.76], [1.69, 5.81, 13.96], [5.05, 0.0, 14.41], [5.05, 3.87, 14.41], [1.68, 1.94, 14.87], [3.74, 5.81, 15.07], [3.96, 1.94, 15.38], [0.8, 4.14, 15.6], [0.8, 7.48, 15.6], [0.15, 1.94, 17.13], [5.22, 4.14, 17.15], [5.22, 7.48, 17.15], [3.37, 5.81, 17.37], [0.42, 0.0, 17.54], [0.42, 3.87, 17.54], [4.22, 1.94, 17.7], [2.36, 3.61, 17.92], [2.36, 0.27, 17.92], [0.7, 5.81, 17.94], [0.05, 3.61, 19.47], [0.05, 0.27, 19.47], [3.62, 5.81, 19.69], [3.84, 1.94, 20.01], [5.9, 5.81, 20.2], [2.53, 0.0, 20.66], [2.53, 3.87, 20.66], [5.89, 1.94, 21.11], [1.17, 5.75, 21.37], [1.45, 1.97, 21.73], [5.02, 4.17, 21.83], [4.91, 7.52, 21.76], [4.34, 1.97, 23.35], [2.69, 4.1, 23.34], [2.63, 7.48, 23.11], [0.91, 5.82, 23.67], [4.64, 7.73, 23.71], [4.58, 3.89, 23.71], [1.79, 1.81, 23.94], [6.54, 3.51, 24.19], [6.53, 0.36, 24.0], [4.99, 5.85, 24.12], [4.3, 3.87, 25.69], [3.69, 0.23, 25.39], [1.38, 5.19, 25.94], [3.47, 5.99, 26.53], [6.44, 3.81, 26.56], [5.58, 5.78, 27.59], [6.07, 0.09, 40.67], [0.46, 5.9, 39.42], [1.58, 3.96, 37.26], [6.07, 0.09, 36.02], [0.45, 5.9, 33.91], [1.59, 3.98, 32.68], [6.01, 0.11, 30.4], [0.16, 6.0, 28.86], [6.07, 3.97, 40.67], [0.46, 2.03, 39.42], [1.58, 0.09, 37.26], [6.07, 3.96, 36.02], [0.45, 2.03, 33.91], [1.59, 0.07, 32.67], [6.12, 4.03, 30.39], [0.5, 2.02, 29.23], [2.7, 2.03, 40.67], [3.82, 0.09, 39.42], [4.94, 5.9, 37.26], [2.7, 2.02, 36.02], [3.82, 0.09, 33.91], [4.86, 5.9, 32.57], [2.69, 2.05, 30.56], [3.77, 0.11, 29.3], [2.7, 5.9, 40.67], [3.82, 3.97, 39.42], [4.94, 2.02, 37.26], [2.7, 5.9, 36.02], [3.82, 3.96, 33.91], [4.94, 2.03, 32.65], [2.77, 5.9, 30.55], [3.82, 3.96, 29.31]], "largest_force_eV_per_A": 0.075}, "notes_on_the_results": {"warnings": ["La₃TaO₇'s bare levels, and so the dipole, are those of its partly filled plane, and may be far from a real surface's. So may the line-up, where the crystals hardly bond.", "As has few states at its Fermi level, which its faces, strain or doping can therefore move, and it's calculated without spin–orbit coupling."]}, "run_times": ["structure search with the learned potential PET-MAD and D3 (98 atoms): 240 s on 16 vCPUs (Intel Xeon).", "r²SCAN+rVV10 potentials and edges of a bulk crystal in our DFT code (22 atoms): 7 s on 16 vCPUs (AMD EPYC).", "HSE06 band edges of a bulk crystal in our DFT code (22 atoms): 7 s on 60 vCPUs (AMD EPYC).", "r²SCAN+rVV10 relaxation of a slab in our DFT code, 7 runs (32 to 98 atoms): 38 to 750 s each on 16 vCPUs (AMD EPYC).", "r²SCAN+rVV10 single point of a slab in our DFT code, 3 runs (98 atoms): 373 to 630 s each on 60 vCPUs (AMD EPYC, Intel Xeon).", "r²SCAN+rVV10 single point of a slab in our DFT code, 4 runs (32 to 66 atoms): 143 to 343 s each on 16 vCPUs (AMD EPYC, Intel Xeon)."]}